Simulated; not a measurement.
{"formula": "RaSiAs2", "space_group": "I-42d", "property": "effective masses", "method": {"name": "r²SCAN+rVV10 without spin–orbit coupling or phonons, as the bare bands' conductivity masses, averaged over each edge's carriers at 300 K", "program": "The DFT code and BoltzTraP2 26.3.1", "known_error": "In our tests against HSE06 with spin–orbit coupling, r²SCAN's mean masses were 8% off for the electrons of 12 semiconductors and 13% off for the holes of nine, which were mostly too light."}, "notes": ["A carrier's mass is the harmonic mean over directions.", "The distance to the next band is the least at one k-point, among the states within 0.1 eV of the edge.", "Spin–orbit coupling on its heavy atoms can change the masses markedly.", "The remaining notes are on the crystal's structure and ground state.", "Nearly all the compounds of Ra from which the hull is built are copies of like elements' compounds, so a missing competing phase is likelier than usual."], "caution": "The crystal's structure or ground state is in some doubt; see the notes after the results.", "values": {"electron_mass_mₑ": 0.44, "electron_masses_by_direction_mₑ": {"in the ab plane": 0.37, "along c": 0.7}, "electron_density_of_states_mass_mₑ": 0.44, "effective_density_of_conduction_states_at_300_K_per_cm3": 7.4e+18, "conduction_bottom_at": "Γ", "distance_to_the_next_conduction_band_eV": 0.67, "hole_mass_mₑ": 0.43, "hole_masses_by_direction_mₑ": {"in the ab plane": 0.82, "along c": 0.22}, "hole_density_of_states_mass_mₑ": 0.5, "effective_density_of_valence_states_at_300_K_per_cm3": 8.8e+18, "valence_top_at": "Γ", "distance_to_the_next_valence_band_eV": 0.93}, "structure": {"cell": {"a": 7.439, "c": 8.077}, "sites": [["Ra", "4a", 0, 0, 0], ["Si", "4b", 0, 0, 0.5], ["As", "8d", 0.3552, 0.25, 0.125]], "relaxed_in": "r²SCAN+rVV10", "starting_structure": "a guess, made by putting other elements into another crystal's structure, with its cell estimated from like compounds, by learned potentials and a fit to DFT's volumes"}, "ground_state": {"method": "r²SCAN+rVV10", "program": "dft", "energy_above_hull_meV_per_atom": 8, "magnetic_order": "none"}, "notes_on_the_results": {"notes": ["The remaining notes are on the crystal's structure and ground state.", "At its size, the gap in r²SCAN+rVV10 is typically 20 to 40% too narrow, by our tests, and can be under half the real one."]}, "run_times": {"this_property": ["r²SCAN+rVV10 single point with band energies, 2 runs (8 atoms, 5×5×5 k-mesh): 45 s (bands at 36 k-points) and 71 s (bands at 67 k-points) on 4 vCPUs (Intel Xeon).", "r²SCAN+rVV10 single point with band energies, 4 runs (8 atoms, 5×5×5 k-mesh): from 25 s (bands at 132 k-points) to 47 s (bands at 320 k-points) on 16 vCPUs (Intel Xeon), summing to 2.4 min.", "BoltzTraP2, band interpolation and Boltzmann transport (8 atoms, 2 bands, 369 irreducible k-points): 14 s on 4 vCPUs (AMD EPYC).", "Together these used 46 vCPU-minutes."]}}